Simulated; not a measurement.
{"film": "amorphous In–Ga–Zn oxide (In:Ga:Zn = 5:1:3)", "defect": "a doubly ionised oxygen vacancy", "series": "Oxygen vacancies in whole cells of amorphous In–Ga–Zn oxides, from film to film", "method": "Plane-wave PAW DFT in our DFT code, at the one k-point (¼, ¼, ¼) and at the film's own fixed lattice. r²SCAN found the structures, with the middle of a smooth cutoff at 330 eV in the searches and then at 540 eV. HSE06, DD-PBE0 and HISS are single points at those structures, at 510 eV. DD-PBE0 has 1/ε∞ = 0.255 of exact exchange, by the film's calculated ε∞, and HISS is a double range-separated hybrid. An even number of electrons was relaxed without spin, and then tested for a lower magnetic state in r²SCAN, but not in the hybrids. \"HSE06, relaxed\" has each structure converged again in HSE06. The search alone was at the k-point (½, ½, ½). A site is named by the metals about its O in the perfect film. A vacancy's site is the O's place that is left over when all O are matched to those by the least movement. The vacancy was relaxed at every O, and again with each near O halfway into it. Further starts came from a learned potential, which relaxed nine hard shakes at every O, and annealed the 16 lowest sites for 16 ps at up to 900 K. The neutral vacancy was relaxed at every O and about the lowest ionised forms, with metals drawn together, but had no anneal of its own, which may raise the level. A neutral form counts only if it keeps its electrons, though one that gives them to the conduction band may lie lower. A minimum or a hop wasn't kept if its atoms that move over 0.5 Å (16 or more, for a neutral form) form a chain across the cell, and so join their own images. A glass can relax for good when it's disturbed. So at low or limiting minima the defect was undone and the film relaxed, and any gain of over 0.05 eV was added back there, and at each minimum that is nearer to that film than to the first. That test can miss a gain, so a low site may still owe some of its depth to one. It can also find a gain that a form hadn't taken, which puts that form too high. A vacancy's O was put back in its own place and in other holes, 24 of them for the lowest sites. Hops between those minima were then tried in rounds, the likeliest to carry the flow first, by nudged elastic bands, and each saddle was converged and relaxed down both sides. It gets the lesser of their gains, and lies no lower than either. A converged elastic band also joins its own ends, at its top, and a low one that failed to was run longer, with twice the images. A band can step over a narrow saddle or a gain, or pass through a minimum or a hop that spans the cell, and so may join its ends too low. A minimum's chain across the cell was counted from the first film. But once the search had ended, up to two refused minima of charge +2 were tested further, if they lay over 0.05 eV under the lowest and had no chain as counted from a film that had relaxed for good. Each was kept if it stayed that low after more tests for a gain, and also after allowing for its change against plain vacancies in a cell four times as large. A gain that those tests found was also added back at any kept minimum that is nearer to its film than to every earlier one. The long-range barrier is the top of the lowest way that was found from a site to its own periodic image, over the cell's lowest site, without the zero-point energy. The diffusivity D is that of one defect in equilibrium on the whole periodic network, as the mean of three axes. The search aims at the lowest way in any direction, so D is often that of one channel, which repeats from cell to cell. Rates are from harmonic transition-state theory with quantum modes and no thermal expansion, times Skodje and Truhlar's tunnelling factor for a parabolic barrier. A prefactor is one saddle's rate divided by exp(−barrier/kT), so it includes the zero-point energy, which the barrier leaves out. Every method's rate has r²SCAN's prefactor, in which any other mode within 15 cm⁻¹ of zero counts as 15. The modes are the whole cell's, at the search's settings. A site's share of the time includes its vibrations' free energy, and a rate from the lowest site counts only for that site's share. Only the sites and saddles that matter most were converged at 540 eV, and have their own hybrids and modes. The rest keep the search's energies, moved as those moved on average, though a hybrid can reorder them by a few tenths of an eV. A linear fit of ours, of the hybrids' energies to interatomic distances, then picked any further minima of charge +2 that a hybrid might put under the lowest, and up to three of those were converged too. One was passed over if it lay in another relaxed film, or if its own or a neighbour's undoing showed a gain in r²SCAN, or by that fit one of over half its depth in a hybrid. No value is the fit's. It also picked saddles to converge, where their assumed heights made a hybrid's way across seem too low or too high. A step's free energy is never taken as lower than that of either end. Where unconverged minima more than halved D in that way, the weightiest were converged too. A missed hop would make D too low, and a missed deeper site too high. A real film also has rarer and deeper sites than one cell, and other defects that trap, so fewer defects should move more slowly there. A formation energy has the Fermi level at the same method's conduction edge, with the atoms at rest, counts O from ½O₂ and H from ½H₂, and has Kumagai and Oba's correction for a charge's images, as the mean over the cell's converged structures at that charge. The level is the Fermi level at which the lowest forms that were found at the two charges tie, wherever they lie in the cell. It's counted from that edge, so one in the gap is negative. D is the vacancy's, as the net flow of O that it carries, and not a tracer's. D at the edge is for the Fermi level at the conduction edge, if the ionised vacancy freely becomes the cell's lowest neutral one, which is assumed not to move. That one's hops would raise it, and a lower neutral form would lower it. It leaves out the charge +1, and the change in vibrations between those two. In, Ga and Zn count as bonded to O within 2.65, 2.35 and 2.5 Å, and to H within 2.45, 2.2 and 2.25. A bond to O is broken or made if it passes that by 0.15 Å on both sides.", "film's_making": "The film is modelled by 6 cubic, periodic and stoichiometric cells of 168 atoms, with no surface and no hydrogen of their own. A learned potential cooled each from a melt, at 10 K/ps from 1,900 to 700 K, at no pressure. 2 more of this film's cells were dropped for beginning to crystallise. r²SCAN relaxed the cells to zero pressure, though a cube keeps a shear stress of about 1 GPa, and aged them: it put a vacancy (neutral, and +2) or a proton at each O, or a hydride beside each metal atom, relaxed, undid that and relaxed again, and kept any form that was over 0.04 eV lower with no O–O or metal–metal bond. A wider search can still find lower ones. A sputtered or ALD film isn't made so, and its structure may differ.", "known_errors": "An ionised vacancy's change fills much of so small a cell, so one cell's figures are rough. In six cells of different compositions, r²SCAN's search went on with more starts at every O, about 65% more hops and a longer anneal at 1,000 K. That found a lower way across in three, by 0.10 to 0.32 eV, and moved the barrier by 0.13 eV (root mean square; 9%) and D at 300 °C by 0.9 of a decade. In 12 cells the lowest site and the two weightiest saddles were converged again in a cell eight times as large, in r²SCAN at the lower cutoff and with no new search. The heights of 19 saddles moved by 0.27 eV (root mean square; 19% of the mean barrier), and by up to 0.8, while 5 didn't converge. None of those cells was of lowered density. A minimum that is nearer to several relaxed films than to the first takes the greatest of their gains, which may be too much. At the search's own sites every method takes r²SCAN's gain, which the lowest has in about a third of the cells. Some of a site's depth in a hybrid may be a gain of the film's that r²SCAN lacks. The remaining tests were of single hops in such films. At the full cutoff and with opposite finite differences, 12 hops' r²SCAN prefactors moved by 0.08 of a decade (root mean square; 20%), but the harmonic approximation itself wasn't tested. At the same structures, 31 r²SCAN barriers differed in VASP by 0.05 eV (root mean square; 6%). Against the RPA at the same structures, 36 barriers of defects with H were on average 12% lower in r²SCAN, and 7 to 8% in HSE06 and DD-PBE0, while HISS's scattered by 12%. For 24 of bare vacancies, the root mean square difference was 5% in HSE06 and DD-PBE0, 10% in r²SCAN and 14% in HISS.", "lab_check": "We found no measured barrier or rate that is known to be this defect's, so these values are unchecked. Models of films' anneals and transistors' drift that were built on like calculations have missed their tests against measurements.", "cell": {"name": "cell 4", "atoms": "In40 Ga8 Zn24 O96", "side_Å": 13.02, "film's_density_g/cm³": 6.31, "defects_per_cm³": "5e+20"}, "search": "719 relaxations and 630 tried hops gave 465 minima and 275 saddles that were kept. Of those, 4 sites and 9 tops were converged at 540 eV and kept, which in r²SCAN at 300 °C have 99% of the defect's time and 62% of the resistance. The main ones are given.", "lowest_sites": [{"site": "O 88 (In4)", "film's_change": {"furthest_move": "O by 1.74 Å", "move_over_0.5_Å": "9 O, 4 In and 1 Zn", "bonds_broken": "5 In–O, 1 Ga–O and 2 Zn–O", "bonds_made": "5 In–O and 1 Zn–O"}, "over_the_lowest_eV": {"r²SCAN": 0.0, "HSE06": 0.0, "DD-PBE0": 0.0, "HISS": 0.0, "HSE06, relaxed": 0.0}, "share_of_the_defect's_time_in_r²SCAN": {"100 °C": "99%", "400 °C": "91%"}, "notes": ["Here or in a minimum beside it the film itself has relaxed for good, for which 0.24 eV, from the search, was added to every method's energy."]}, {"site": "O 88 (In4)", "film's_change": {"furthest_move": "O by 1.75 Å", "move_over_0.5_Å": "11 O, 4 In and 1 Zn", "bonds_broken": "6 In–O, 1 Ga–O and 5 Zn–O", "bonds_made": "5 In–O and 4 Zn–O"}, "over_the_lowest_eV": {"r²SCAN": 0.1, "HSE06": 0.08, "DD-PBE0": 0.08, "HISS": 0.04, "HSE06, relaxed": 0.08}, "share_of_the_defect's_time_in_r²SCAN": {"100 °C": "1%", "400 °C": "2%"}, "notes": ["Here or in a minimum beside it the film itself has relaxed for good, for which 0.24 eV, from the search, was added to every method's energy."]}], "lowest_way_across_in_r²SCAN": {"steps": 11, "sites": "O 143 (In4), O 154 (In2Zn), O 73 (In2GaZn), O 88 (In4), O 105 (In3), O 88 (In4), O 105 (In3), O 143 (In4)"}, "limiting_steps": [{"step": "O moves into the vacancy", "top": "a saddle", "sites": ["In2Zn", "In2GaZn"], "O_moves_Å": 1.66, "film's_change": {"furthest_move": "O by 1.66 Å", "move_over_0.5_Å": "1 O and 1 Zn", "bonds_broken": "1 In–O", "bonds_made": "1 In–O"}, "moving_O's_metals": "Zn at 1.92 Å (4 O), In at 2.07 Å (5 O), In at 2.50 Å (5 O)", "imaginary_wavenumber_cm⁻¹": 144, "over_the_lowest_site_eV": {"r²SCAN": 1.65, "HSE06": 1.73, "DD-PBE0": 1.73, "HISS": 1.91, "HSE06, relaxed": 1.75}, "prefactor_from_r²SCAN's_lowest_site_THz": {"100 °C": 2.5, "200 °C": 2.4, "300 °C": 2.4, "400 °C": 2.3}, "share_of_the_network's_resistance_in_r²SCAN": {"100 °C": "22%", "400 °C": "16%"}}, {"step": "one O shifts, by under 1.5 Å", "top": "a saddle", "sites": ["In3", "In3Ga"], "O_moves_Å": 0.96, "film's_change": {"furthest_move": "O by 0.96 Å", "move_over_0.5_Å": "1 O", "bonds_broken": "1 In–O", "bonds_made": "1 In–O"}, "moving_O's_metals": "Ga at 1.84 Å (4 O), In at 2.09 Å (5 O), In at 2.47 Å (6 O)", "atoms_within_3.5_Å_of_the_moving_O_xyz": "O 0.00 0.00 0.00; Ga 0.99 0.15 -1.54; In -1.86 0.05 0.94; In -0.48 -2.27 -0.85; In 1.33 2.26 0.79; O 1.53 -1.57 -1.68; O 2.17 1.52 -0.97; O -1.25 -1.31 2.35; O -2.59 1.21 -1.09; O -2.67 -1.50 -0.22; O 0.19 1.31 -2.80; O -0.54 3.04 0.53; O -1.19 -1.69 -2.73", "imaginary_wavenumber_cm⁻¹": 125, "over_the_lowest_site_eV": {"HISS": 1.96}, "prefactor_from_r²SCAN's_lowest_site_THz": {"100 °C": 13.0, "200 °C": 12.0, "300 °C": 12.0, "400 °C": 12.0}, "share_of_the_network's_resistance_in_r²SCAN": {"100 °C": "16%", "400 °C": "11%"}}, {"step": "O moves into the vacancy", "top": "a saddle", "sites": ["In3Zn", "In3"], "O_moves_Å": 0.92, "film's_change": {"furthest_move": "O by 1.53 Å", "move_over_0.5_Å": "3 O, 1 Zn and 2 In", "bonds_broken": "3 In–O and 1 Zn–O", "bonds_made": "4 In–O and 1 Zn–O"}, "moving_O's_metals": "Ga at 1.86 Å (4 O), Zn at 1.99 Å (4 O), In at 2.54 Å (5 O)", "imaginary_wavenumber_cm⁻¹": 74, "over_the_lowest_site_eV": {"r²SCAN": 1.86, "HSE06": 1.95, "DD-PBE0": 1.95, "HISS": 2.12, "HSE06, relaxed": 1.94}, "prefactor_from_r²SCAN's_lowest_site_THz": {"100 °C": 29.0, "200 °C": 29.0, "300 °C": 29.0, "400 °C": 29.0}, "share_of_the_network's_resistance_in_r²SCAN": {"100 °C": "2%", "400 °C": "11%"}}, {"step": "the film rearranges about the defect", "top": "a saddle", "sites": ["In3", "In3Ga"], "O_moves_Å": 1.39, "film's_change": {"furthest_move": "O by 1.39 Å", "move_over_0.5_Å": "4 O and 2 In", "bonds_broken": "1 In–O and 1 Ga–O", "bonds_made": "3 In–O"}, "moving_O's_metals": "In at 1.99 Å (4 O), In at 2.01 Å (5 O)", "atoms_within_3.5_Å_of_the_moving_O_xyz": "O 0.00 0.00 0.00; In 0.75 -1.05 1.52; In -1.68 0.91 0.62; O 2.63 0.00 1.25; O -0.39 -2.74 1.05; In -0.87 -2.66 -1.07; Ga 2.02 1.70 1.42; O -1.04 -1.16 -2.58; O -1.99 1.78 -1.44; O 1.28 2.81 0.08; O -1.61 0.00 2.65; Zn 1.13 2.31 -1.80; O 0.77 0.88 -3.03; O -1.46 2.70 1.61", "imaginary_wavenumber_cm⁻¹": 96, "over_the_lowest_site_eV": {"HSE06": 1.63, "DD-PBE0": 1.63, "HSE06, relaxed": 1.62}, "prefactor_from_r²SCAN's_lowest_site_THz": {"100 °C": 13.0, "200 °C": 14.0, "300 °C": 14.0, "400 °C": 14.0}, "share_of_the_network's_resistance_in_r²SCAN": {"100 °C": "5%", "400 °C": "5%"}, "sets_the_barrier_in": ["HISS"]}, {"step": "O moves into the vacancy", "top": "a saddle", "sites": ["In3", "In4"], "O_moves_Å": 1.73, "film's_change": {"furthest_move": "O by 1.73 Å", "move_over_0.5_Å": "7 O and 3 Zn", "bonds_broken": "7 In–O and 3 Zn–O", "bonds_made": "4 In–O and 3 Zn–O"}, "moving_O's_metals": "In at 2.01 Å (5 O), In at 2.12 Å (6 O)", "imaginary_wavenumber_cm⁻¹": 78, "over_the_lowest_site_eV": {"r²SCAN": 1.66, "HSE06": 1.49, "DD-PBE0": 1.48, "HSE06, relaxed": 1.51}, "prefactor_from_r²SCAN's_lowest_site_THz": {"100 °C": 0.22, "200 °C": 0.31, "300 °C": 0.36, "400 °C": 0.4}, "share_of_the_network's_resistance_in_r²SCAN": {"100 °C": "3%", "400 °C": "2%"}, "sets_the_barrier_in": ["r²SCAN"]}, {"step": "O moves into the vacancy", "top": "a saddle", "sites": ["In2Zn", "In3"], "O_moves_Å": 2.29, "film's_change": {"furthest_move": "O by 2.29 Å", "move_over_0.5_Å": "2 O", "bonds_broken": "1 In–O"}, "moving_O's_metals": "In at 1.94 Å (4 O), In at 2.02 Å (5 O)", "atoms_within_3.5_Å_of_the_moving_O_xyz": "O 0.00 0.00 0.00; In 0.51 0.48 1.81; In -1.12 1.14 -1.24; O 0.34 0.84 -2.69; O 1.01 -2.41 -1.58; O -2.07 -0.39 -2.28; O 1.49 -1.12 2.64; Zn 0.65 -2.73 1.65; O -1.07 1.21 2.92; In 0.36 -1.26 -3.11; O -2.19 2.67 -0.36", "imaginary_wavenumber_cm⁻¹": 76, "over_the_lowest_site_eV": {"r²SCAN": 1.75, "HSE06": 1.69, "DD-PBE0": 1.68, "HSE06, relaxed": 1.69}, "prefactor_from_r²SCAN's_lowest_site_THz": {"100 °C": 1.9, "200 °C": 2.1, "300 °C": 2.2, "400 °C": 2.3}, "share_of_the_network's_resistance_in_r²SCAN": {"100 °C": "2%", "400 °C": "2%"}, "sets_the_barrier_in": ["HSE06", "DD-PBE0", "HSE06, relaxed"]}], "long-range_barrier_eV": {"r²SCAN": 1.66, "HSE06": 1.69, "DD-PBE0": 1.68, "HISS": 1.76, "HSE06, relaxed": 1.69}, "its_range_across_methods": {"eV": 0.11, "percent_of_their_mean": 6}, "that_barrier_plus_the_lowest_site's_formation_energy_eV": {"r²SCAN": 3.07, "HSE06": 3.29, "DD-PBE0": 3.95, "HISS": 4.37, "HSE06, relaxed": 3.33}, "plainly_relaxed_vacancies_over_the_lowest_site_in_r²SCAN_eV": {"least": 0.0, "median": 1.82}, "level_(+2/0)_between_the_lowest_forms,_from_the_conduction_edge_eV": {"r²SCAN": 0.71, "HSE06": 0.48, "DD-PBE0": 0.15, "HISS": 0.09, "HSE06, relaxed": 0.45}, "diffusivity": {"100 °C": {"log10_of_D_in_cm²/s": {"r²SCAN": -24.3, "HSE06": -24.4, "DD-PBE0": -24.3, "HISS": -25.3, "HSE06, relaxed": -24.5}, "range_in_decades": 1.0, "log10_of_D_at_the_edge": "the same"}, "200 °C": {"log10_of_D_in_cm²/s": {"r²SCAN": -19.4, "HSE06": -19.5, "DD-PBE0": -19.4, "HISS": -20.3, "HSE06, relaxed": -19.6}, "range_in_decades": 0.9, "log10_of_D_at_the_edge": "the same"}, "300 °C": {"log10_of_D_in_cm²/s": {"r²SCAN": -16.2}, "range_in_decades": 0.8, "log10_of_D_at_the_edge": "the same"}, "400 °C": {"log10_of_D_in_cm²/s": {"r²SCAN": -14.0, "HSE06": -14.1, "DD-PBE0": -14.0, "HISS": -14.7, "HSE06, relaxed": -14.1}, "range_in_decades": 0.7, "log10_of_D_at_the_edge": "the same"}}, "Arrhenius_fit_of_D": {"activation_energy_eV": {"r²SCAN": 1.71, "HSE06": 1.72, "DD-PBE0": 1.71, "HISS": 1.77, "HSE06, relaxed": 1.73}, "log10_of_D0_in_cm²/s": {"r²SCAN": -1.2, "HSE06": -1.1, "DD-PBE0": -1.2, "HISS": -1.5, "HSE06, relaxed": -1.2}}, "notes": ["The defect was undone at 36 minima of charge +2, and gains of up to 0.24 eV were added back at 11 of all 465. Without that, r²SCAN's barrier in the search would be 1.91 eV and not 1.67.", "At 540 eV, 1 of the search's low minima became the same structure as another, which is counted once."], "run_times": ["rough r²SCAN relaxations of a search, in our DFT code (168 atoms): 29 s on 8 vCPUs (AMD EPYC).", "rough r²SCAN searches for saddles, from guesses or nudged elastic bands, with their descents, in our DFT code, 208 runs (167 atoms): 28 to 200 s each on one H200.", "rough r²SCAN relaxations of a search, in our DFT code, 125 runs (168 atoms): 8 to 39 s each on one H200.", "rough r²SCAN searches for saddles, from guesses or nudged elastic bands, with their descents, in our DFT code, 2 runs (167 atoms): 34 to 64 s each on one H100.", "rough r²SCAN relaxations of a search, in our DFT code, 2 runs (168 atoms): 20 to 21 s each on one H100.", "rough r²SCAN nudged elastic bands with twice the images, and their saddles and descents, in our DFT code (167 atoms): 61 s on one H200.", "r²SCAN relaxation and single point, in our DFT code, 5 runs (167 atoms): 13 to 15 s each on one H200.", "single points in HSE06, DD-PBE0, HISS, with the search for lower states, in our DFT code, 12 runs (167 atoms): 37 to 55 s each on one H200.", "HSE06 relaxation and single point, in our DFT code, 5 runs (167 atoms): 19 to 28 s each on one H200.", "the whole cell's rough r²SCAN force constants, by finite differences, in our DFT code, 12 runs (167 atoms): 126 to 172 s each on one H200.", "r²SCAN saddle search and single point, in our DFT code, 7 runs (167 atoms): 14 to 17 s each on one H200.", "HSE06 saddle search and single point, in our DFT code, 7 runs (167 atoms): 28 to 32 s each on one H200.", "the molecule O₂ in each method, in our DFT code (2 atoms): 43 s on one H200.", "r²SCAN saddle search and single point, in our DFT code, 2 runs (167 atoms): 260 to 341 s each on 8 vCPUs (AMD EPYC).", "single points in HSE06, DD-PBE0, HISS, with the search for lower states, in our DFT code, 2 runs (167 atoms): 42 to 44 s each on one H100.", "HSE06 saddle search and single point, in our DFT code, 2 runs (167 atoms): 34 s each on one H100.", "the whole cell's rough r²SCAN force constants, by finite differences, in our DFT code, 2 runs (167 atoms): 138 to 163 s each on one H100."]}